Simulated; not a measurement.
{"property": "wetting of a surface by a metal: the energies of its first pseudomorphic layers", "metal": "Re", "substrate": "Rh(100)", "series": ["Whole layers on Rh(100), by the metal", "Whole layers of Re, by the substrate"], "slab": "The slab was cut from the bulk crystal, and its lowest 2 atoms are held. Its cell has 9 atoms.", "method": "Plane-wave PAW DFT, with a dipole correction, a 18×18 k-mesh shifted off Γ and 0.15 eV of Gaussian smearing, from which the energies are extrapolated to none. r²SCAN+rVV10 (cutoff 450 eV) chose the structures. PBEsol (420 eV), rev-vdW-DF2 (420 eV) and RPBE (420 eV) relaxed those again wherever they give a value, with no wider search. Each of these has its own lattice constant. In the DFT code each final energy had a search for lower electronic states with collinear spins, which doesn't try every magnetic order. There is no spin–orbit, zero-point or thermal term, and no vibrations were calculated. The free atom is in each method's lowest state, which needn't be the real atom's.", "search": "Each layer has one atom in the face's smallest cell. It was relaxed from each deep hollow of the best stack so far. Each method then relaxed the best again from a shifted start with no symmetry, while the other places may be saddles. The buried layer began as the first, with its atom and the substrate's top one swapped. The face's smallest cell allows nothing with a longer period, such as a slightly denser or looser layer, a dislocation, a ripple, or an alloy or antiferromagnetic order within a layer, any of which could lie lower. The clean face is unreconstructed too, which favours wetting where the real one reconstructs.", "definitions": "A layer's energy is the best stack's with it less the best without it, for each atom, over the unstrained bulk metal. If the first is negative, a whole layer is lower than large islands on this bare surface, so the metal wets it in equilibrium. If it's positive, this pseudomorphic layer alone doesn't wet.", "known_errors": "This method missed our own mark against measurements. In r²SCAN+rVV10 the first layer's sign gave the observed growth in 29 of 35 pairs, and wrongly said 'wets' in 1 and 'does not wet' in 5, while guessing that metals alone are wetted gets 29. Most of the latter misses are cobalt's. Real growth needn't be in equilibrium, and no nitride or carbide was among those pairs. On twelve of their own faces, metals' layers, which should be zero, were within 0.04 eV of it (about 1% of their cohesive energies). The smallest cell can hold a layer that isn't stable. Growing a stack layer by layer can miss a lower one. ", "layers'_energies_over_the_bulk_metal_eV": {"layer 1": {"r²SCAN+rVV10": 0.6, "PBEsol": 0.56, "rev-vdW-DF2": 0.57, "RPBE": 0.64}, "layer 2": {"r²SCAN+rVV10": 0.05, "PBEsol": 0.05, "rev-vdW-DF2": 0.03, "RPBE": 0.02}, "layer 3": {"r²SCAN+rVV10": -0.02, "PBEsol": 0.0, "rev-vdW-DF2": -0.01, "RPBE": -0.03}}, "agreement_on_the_sign": {"layer 1": "all 4 methods agree", "layer 2": "too close to tell, as a value is within 0.04 eV of zero", "layer 3": "too close to tell, as a value is within 0.04 eV of zero"}, "first_layer's_change_of_the_surface_energy_J_per_m2": {"r²SCAN+rVV10": 1.33, "PBEsol": 1.25, "rev-vdW-DF2": 1.25, "RPBE": 1.39}, "first_layer's_binding_against_free_atoms_eV": {"r²SCAN+rVV10": 7.36, "PBEsol": 8.23, "rev-vdW-DF2": 7.52, "RPBE": 6.4}, "first_layer_buried_under_the_substrate's_top_layer_over_lying_on_it_eV": {"r²SCAN+rVV10": -1.13, "PBEsol": -1.09, "rev-vdW-DF2": -1.08, "RPBE": -1.16}, "free_atom's_unpaired_electrons": {"r²SCAN+rVV10": 5.0, "PBEsol": 5.0, "rev-vdW-DF2": 5.0, "RPBE": 5.0}, "bulk_metal_cohesive_energy_eV": {"r²SCAN+rVV10": 7.96, "PBEsol": 8.79, "rev-vdW-DF2": 8.08, "RPBE": 7.04}, "in_r²SCAN+rVV10": {"surface_cell_ang": [[2.679, 0.0], [0.0, 2.679]], "bulk_metal": "hcp, with a = 2.752 Å and c = 4.453 Å", "principal_strains_of_the_layers_percent": {"against fcc (100) at the same volume per atom": [-2.4, -2.4]}, "clean_slab": {"work_function_eV": 5.19}, "with 1 layer": {"neighbours_beneath_from_the_first_layer_up": ["4 Rh at 2.63 Å, and straight above Rh at a depth of 3.83 Å"], "bader_charges_from_the_first_layer_up_e": [0.18], "Hirshfeld_moments_from_the_first_layer_up_muB": [0.0], "top_layer's_d_band_centre_within_-10_to_8_eV_of_the_Fermi_level_eV": -0.97, "work_function_eV": 5.43, "atoms_ang": ["Rh 0.000 0.000 2.000", "Rh 1.339 1.339 3.894", "Rh 0.000 0.000 5.781", "Rh 1.339 1.339 7.688", "Rh 0.000 0.000 9.578", "Rh 1.339 1.339 11.474", "Rh 0.000 0.000 13.373", "Rh 1.339 1.339 15.230", "Rh 0.000 0.000 17.241", "Re 1.339 1.339 19.063"]}, "with 2 layers": {"neighbours_beneath_from_the_first_layer_up": ["4 Rh at 2.68 Å, and straight above Rh at a depth of 3.85 Å", "4 Re at 2.69 Å, and straight above Rh at a depth of 3.81 Å"], "bader_charges_from_the_first_layer_up_e": [0.3, -0.08], "Hirshfeld_moments_from_the_first_layer_up_muB": [0.0, 0.0], "top_layer's_d_band_centre_within_-10_to_8_eV_of_the_Fermi_level_eV": -0.88, "work_function_eV": 4.88, "atoms_ang": ["Rh 0.000 0.000 2.000", "Rh 1.339 1.339 3.894", "Rh 0.000 0.000 5.780", "Rh 1.339 1.339 7.686", "Rh -0.001 -0.001 9.575", "Rh 1.338 1.338 11.469", "Rh -0.001 -0.001 13.368", "Rh 1.338 1.338 15.248", "Rh -0.001 -0.001 17.204", "Re 1.339 1.339 19.100", "Re 2.678 2.678 21.012"]}, "with 3 layers": {"neighbours_beneath_from_the_first_layer_up": ["4 Rh at 2.67 Å, and straight above Rh at a depth of 3.86 Å", "4 Re at 2.76 Å, and straight above Rh at a depth of 3.88 Å", "4 Re at 2.67 Å, and straight above Re at a depth of 3.88 Å"], "bader_charges_from_the_first_layer_up_e": [0.22, 0.1, -0.09], "Hirshfeld_moments_from_the_first_layer_up_muB": [0.0, 0.0, 0.0], "top_layer's_d_band_centre_within_-10_to_8_eV_of_the_Fermi_level_eV": -0.83, "work_function_eV": 4.86, "atoms_ang": ["Rh 0.000 0.000 2.000", "Rh 1.339 1.339 3.894", "Rh 0.000 0.000 5.780", "Rh 1.340 1.340 7.688", "Rh 0.001 0.001 9.578", "Rh 1.341 1.341 11.474", "Rh 0.002 0.002 13.374", "Rh 1.342 1.342 15.247", "Rh 0.003 0.003 17.226", "Re 1.343 1.343 19.104", "Re 2.683 2.683 21.106", "Re 4.022 4.022 22.983"]}, "with the buried layer": {"top_atoms_ang": ["Rh 0.000 0.000 13.339", "Rh 1.339 1.339 15.326", "Re 0.000 0.000 17.210", "Rh 1.339 1.339 19.003"]}}, "run_times": ["r²SCAN+rVV10 relaxation of a bulk metal in the DFT code, 2 runs (1 to 2 atoms): 9 to 15 s each on 8 vCPUs (AMD EPYC).", "r²SCAN+rVV10 relaxation of a clean slab (9 atoms): 173 s on 16 vCPUs (AMD EPYC).", "r²SCAN+rVV10 relaxation of whole layers, with the search for lower states, in the DFT code, 4 runs (10 to 12 atoms): 159 to 336 s each on 8 vCPUs (AMD EPYC).", "r²SCAN+rVV10 relaxation of whole layers from a shifted start, with no symmetry, in the DFT code, 8 runs (10 to 12 atoms): 79 to 206 s each on 8 vCPUs (AMD EPYC).", "PBEsol relaxation of a bulk metal in the DFT code, 2 runs (1 to 2 atoms): 8 to 9 s each on 8 vCPUs (AMD EPYC).", "PBEsol relaxation of a clean slab (9 atoms): 12 s on 16 vCPUs (AMD EPYC).", "PBEsol relaxation of whole layers, with the search for lower states, in the DFT code, 4 runs (10 to 12 atoms): 53 to 139 s each on 8 vCPUs (AMD EPYC).", "PBEsol relaxation of whole layers from a shifted start, with no symmetry, in the DFT code, 4 runs (10 to 12 atoms): 64 to 95 s each on 8 vCPUs (AMD EPYC).", "rev-vdW-DF2 relaxation of a bulk metal in the DFT code, 2 runs (1 to 2 atoms): 8 to 11 s each on 8 vCPUs (AMD EPYC).", "rev-vdW-DF2 relaxation of a clean slab (9 atoms): 9 s on 16 vCPUs (AMD EPYC).", "rev-vdW-DF2 relaxation of whole layers, with the search for lower states, in the DFT code, 4 runs (10 to 12 atoms): 71 to 152 s each on 8 vCPUs (AMD EPYC).", "rev-vdW-DF2 relaxation of whole layers from a shifted start, with no symmetry, in the DFT code, 4 runs (10 to 12 atoms): 53 to 78 s each on 8 vCPUs (AMD EPYC).", "RPBE relaxation of a bulk metal in the DFT code, 2 runs (1 to 2 atoms): 8 s each on 8 vCPUs (AMD EPYC).", "RPBE relaxation of a clean slab (9 atoms): 9 s on 16 vCPUs (AMD EPYC).", "RPBE relaxation of whole layers, with the search for lower states, in the DFT code, 4 runs (10 to 12 atoms): 71 to 169 s each on 8 vCPUs (AMD EPYC).", "RPBE relaxation of whole layers from a shifted start, with no symmetry, in the DFT code, 4 runs (10 to 12 atoms): 60 to 102 s each on 8 vCPUs (AMD EPYC).", "r²SCAN+rVV10 single point of a clean slab, with the search for lower states, in the DFT code (9 atoms): 136 s on 16 vCPUs (AMD EPYC).", "r²SCAN+rVV10 states of a free atom in the DFT code (1 atoms): 34 s on 8 vCPUs (AMD EPYC).", "PBEsol single point of a clean slab, with the search for lower states, in the DFT code (9 atoms): 62 s on 16 vCPUs (AMD EPYC).", "PBEsol states of a free atom in the DFT code (1 atoms): 11 s on 8 vCPUs (AMD EPYC).", "rev-vdW-DF2 single point of a clean slab, with the search for lower states, in the DFT code (9 atoms): 45 s on 16 vCPUs (AMD EPYC).", "rev-vdW-DF2 states of a free atom in the DFT code (1 atoms): 17 s on 8 vCPUs (AMD EPYC).", "RPBE single point of a clean slab, with the search for lower states, in the DFT code (9 atoms): 43 s on 16 vCPUs (AMD EPYC).", "RPBE states of a free atom in the DFT code (1 atoms): 10 s on 8 vCPUs (AMD EPYC)."]}